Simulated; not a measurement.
{"material": "P4₂/n Nb₃Si(100) on P6₃/mmc Na₃Sb(10-11)", "family": "metals on semiconductors and insulators", "design": {"substrate": "Na3Sb", "film": "Nb3Si", "fit": 1}, "method": "One abrupt interface between two stoichiometric slabs in vacuum, at 0 K, with the film strained to the substrate. Indices are on the axes of each space group's standard setting. Each crystal was relaxed beforehand in r²SCAN+rVV10 in VASP. The learned potential PET-MAD ranked its faces and endings, and with D3 chose the arrangement, and but for magnetic metals and some other magnets set the film's thinning and inner displacements and each slab's far face, which DFT holds as they are. r²SCAN+rVV10 in our DFT code (PAW, 480 eV, dipole correction) relaxed up to 6 Å on each side of the interface, and the same atoms of each slab alone, for up to three pairs of endings. The values are those of the pair with the highest work of separation less the cost of its two cuts, which is the potential's less what the bare slabs gain in DFT. Band edges are those of the unstrained bulk crystals in HSE06, plus any spin–orbit shift from r²SCAN in VASP, lined up by the atoms' potentials in each slab's middle, and followed to the interface along any field there.", "check_against_measurements": {"summary": "The barriers were compared with published measurements on 249 pairs, whatever face was measured and with a pair's two barriers related by its measured gap, and were 0.45 eV off for electrons and 0.53 for holes (root mean square), with the largest misses on wide gaps. Their differences between two substrates under one metal beat predicting none, though for electrons only narrowly without the gaps of over 5 eV, but those between two metals on one substrate didn't: they were 0.44 eV off against 0.38, though 70% of those measured at 0.2 eV or more had the right sign. The works were compared with those of 62 pairs, mostly from liquid drops on ceramics or glass and then raised by 28% (the median by which the solid metals' calculated surface energies exceed their liquids' measured surface tensions), and were 0.76 J/m² too high on average, most of all on nitrides, SiC and diamond, and their differences were worse than predicting none (1.04 against 0.54 J/m²). The dipole is unchecked. Where two metals' barriers were calculated to differ by 0.65 eV or more, the measured difference was typically a third of that, so a ranking of metals is the calculation's, and may not hold in real contacts. The 25 electron barriers that were calculated at 0.6 eV or less, with 1.5 eV or more for holes, were 0.5 eV too low on average. About a fifth of the library was added after this comparison: most of its magnets, ordered alloys and semimetals, every crystal of over 24 atoms, and those with Pr, Nd or a noble gas. Eleven electron barriers with those metals, seven of them Cr's, were then 0.77 eV off, or 0.43 without Cr on BN, which was 2.2 eV too low. Three more were stopped unfinished.", "properties": {"electron barrier": {"bar": "missed, with an error in a change of substrate of 0.63 eV, against a bar of 0.40 and 1.31 for predicting no change", "least_change_taken_as_resolved": "0.65 eV"}, "hole barrier": {"bar": "missed, with an error in a change of substrate of 0.80 eV, against a bar of 0.40 and 1.71 for predicting no change", "least_change_taken_as_resolved": "0.8 eV"}}, "failed": {"a barrier's change between two metals on one substrate": "an error of 0.44 eV, against a bar of 0.40 and 0.38 for predicting no change", "work of separation": "an error in a change of 1.04 J/m², against a bar of 0.45 and 0.54 for predicting no change"}}, "known_limit": "Against measurements of liquid metals on crystals with a gap, this method's works of separation did worse than predicting no change. They are those of ideal, clean faces, and can be many times the measured ones, above all on diamond, SiC and nitrides.", "warnings": ["Only those faces of Nb₃Si that have small cells were tried, so it may have one of lower energy.", "Nothing tests how far the two crystals would react in time, or whether this interface could be grown. Other faces, endings or oxygen contents can give very different values."], "caution": "Some of these results are doubtful; see the notes after them.", "substrate": {"formula": "Na3Sb", "space_group": "P6_3/mmc", "lattice_lengths_A": [5.298, 5.298, 9.427], "face": "(10-11)", "cells_in_the_ending": 1, "outer_planes_before_relaxing": "Na, Na₂ at 0.7 Å, Sb at 1.4 Å, Sb at 2.1 Å", "on_the_relaxed_bare_face": "each element's outermost atom lies at a depth of 0.0 Å for Na and 1.1 Å for Sb", "hse06_gap_eV": 0.89, "r2scan_rvv10_gap_without_spin_orbit_coupling_eV": 0.99, "spin_orbit_coupling_included": true, "bare_ionisation_energy_eV": 2.97, "bare_electron_affinity_eV": 2.08}, "film": {"formula": "Nb3Si", "space_group": "P4_2/n", "lattice_lengths_A": [10.206, 10.206, 5.192], "face": "(100)", "cells_in_the_ending": 1, "outer_planes_before_relaxing": "Nb₂, NbSi at 0.8 Å, NbSi at 1.2 Å, Nb₂ at 1.9 Å", "on_the_relaxed_bare_face": "each element's outermost atom lies at a depth of 0.0 Å for Nb and 0.4 Å for Si", "note": "The lattice lengths are the unstrained crystal's, and the bare levels the strained film's.", "bare_work_function_eV": 3.6}, "fit": "2 cells of Nb₃Si(100) on 2 of Na₃Sb(10-11), with [001] along [1-210], in 111.1 Å² and 192 atoms; the film is strained by +2.7% and +2.0% in the plane and −2.3% along its normal", "values": {"electron_barrier_eV": -0.35, "hole_barrier_eV": 1.24, "work_of_separation_J_per_m2": 1.34, "shortest_distance_across_A": 2.75, "interface_dipole_eV": 1.87}, "standard_errors": {"electron_barrier_eV": 0.35, "hole_barrier_eV": 0.35, "interface_dipole_eV": 0.35}, "definitions": {"electron_barrier_eV": "The substrate's conduction edge less the Fermi level.", "hole_barrier_eV": "The Fermi level less the substrate's valence edge.", "work_of_separation_J_per_m2": "The energy to part the interface into two relaxed slabs, with the film still strained.", "shortest_distance_across_A": "The shortest distance between an atom of the substrate and one of the film.", "interface_dipole_eV": "How far joining raises the film's levels against the substrate's, from where a common vacuum level puts them.", "standard_errors": "Rough allowances for tied endings, a field in a slab, charge in r²SCAN's bands or a semimetal's gap on the k-mesh. They aren't statistical, and leave out the method's own error."}, "search": ["the learned potential PET-MAD, with D3's dispersion, relaxed 96 placings of 6 pairs of endings, and has a work of separation of 1.49 J/m² for this one", "Na₃Sb ends, before relaxing and in one cell of its face, in Na, Na₂ at 0.7 Å, Sb at 1.4 Å, Sb at 2.1 Å", "Nb₃Si ends, before relaxing and in one cell of its face, in Nb₂, NbSi at 0.8 Å, NbSi at 1.2 Å, Nb₂ at 1.9 Å"], "other_endings": ["in the same DFT with Na₃Sb ending in Na, Na₂ at 1.4 Å, Sb at 2.1 Å, Sb at 2.7 Å, which ranks 0.06 J/m² behind: electron barrier −0.31 eV, hole barrier 1.20 eV, dipole +1.90 eV and work of separation 1.30 J/m², with a bare ionisation energy of 2.91 eV for Na₃Sb and Si–Na nearest across (its joined cell's furthest atom, of Na, moved 2.33 Å; less sure, for charge in r²SCAN's own bands, a negative barrier, a rearranged joined cell and a rearranged bare slab)", "in the same DFT with Na₃Sb ending in Na, Na₂ at 1.4 Å, Sb at 2.1 Å, Sb at 2.7 Å and Nb₃Si ending in Nb, Nb₂Si at 0.6 Å, Nb₂Si at 1.5 Å, Nb at 2.1 Å, which ranks 0.11 J/m² behind: electron barrier −0.41 eV, hole barrier 1.30 eV, dipole +2.35 eV and work of separation 1.24 J/m², with a bare ionisation energy of 2.91 eV for Na₃Sb, a bare work function of 3.95 eV for Nb₃Si and Si–Na nearest across (its joined cell's furthest atom, of Na, moved 2.79 Å; less sure, for charge in r²SCAN's own bands, a negative barrier, a rearranged joined cell and a rearranged bare slab)"], "bonding": "shortest distance across 2.75 Å (Si–Na, the film's atom first); contacts within 1.17 times their covalent radii and 0.7 Å of both atoms' shortest: Si–Na 7.2 per nm² at 2.75–3.05 Å, Nb–Sb 6.3 per nm² at 2.92–3.50 Å, Nb–Na 18.0 per nm² at 3.01–3.68 Å", "structure": {"cell_A": [[5.298, 0.0, 0.0], [0.0, 20.969, 0.0], [0.0, 0.0, 51.84]], "symbols": "Na Na Na Sb Sb Na Na Na Na Na Na Sb Sb Na Na Na Na Na Na Sb Sb Na Na Na Na Na Na Sb Sb Na Na Na Na Na Na Sb Sb Na Na Na Na Na Na Sb Sb Na Na Na Na Na Na Sb Sb Na Na Na Na Na Na Sb Sb Na Na Na Na Na Na Sb Sb Na Na Na Na Na Na Sb Sb Na Na Na Na Na Na Sb Sb Na Na Na Na Na Na Sb Sb Na Na Na Nb Nb Si Nb Nb Si Nb Nb Nb Nb Si Nb Nb Si Nb Nb Nb Nb Si Nb Nb Si Nb Nb Nb Nb Si Nb Nb Si Nb Nb Nb Nb Si Nb Nb Si Nb Nb Nb Nb Si Nb Nb Si Nb Nb Nb Nb Si Nb Nb Si Nb Nb Nb Nb Si Nb Nb Si Nb Nb Nb Nb Si Nb Nb Si Nb Nb Nb Nb Si Nb Nb Si Nb Nb Nb Nb Si Nb Nb Si Nb Nb Nb Nb Si Nb Nb Si Nb Nb", "substrate_atoms": 96, "positions_from_the_learned_potential_A": [[2.65, 4.58, 6.76], [2.65, 10.68, 7.09], [5.3, 7.63, 6.86], [2.65, 1.79, 7.83], [2.65, 7.42, 8.31], [5.3, 2.71, 9.02], [0.01, 9.64, 9.31], [2.65, 4.61, 9.95], [5.29, 6.67, 10.39], [2.65, 1.81, 11.17], [2.65, 8.78, 11.16], [0.0, 3.9, 11.87], [5.3, 9.48, 12.55], [2.65, 4.57, 13.24], [0.0, 1.07, 13.24], [5.3, 6.65, 13.93], [2.65, 8.74, 14.61], [5.3, 3.83, 15.3], [2.65, 0.33, 15.3], [2.65, 5.91, 15.99], [5.3, 1.0, 16.68], [5.3, 6.58, 17.37], [2.65, 3.08, 17.37], [2.65, 8.66, 18.06], [2.65, 0.26, 18.74], [2.65, 5.84, 19.43], [5.3, 2.34, 19.43], [0.0, 7.92, 20.12], [2.65, 3.01, 20.8], [2.65, 8.59, 21.49], [0.0, 5.09, 21.49], [2.65, 0.18, 22.18], [0.0, 2.27, 22.87], [5.3, 7.85, 23.55], [2.65, 4.35, 23.55], [2.65, 9.93, 24.24], [5.3, 5.02, 24.93], [2.54, 0.31, 25.52], [2.64, 6.95, 25.43], [5.05, 2.27, 26.09], [2.06, 4.16, 27.31], [3.14, 9.83, 27.55], [5.28, 6.83, 27.29], [5.27, 1.8, 29.07], [2.66, 6.97, 28.66], [2.61, 2.05, 30.14], [0.87, 9.21, 29.32], [4.38, 4.74, 29.61], [0.0, 15.07, 6.76], [5.3, 0.2, 7.09], [2.65, 18.11, 6.86], [5.3, 12.27, 7.83], [5.3, 17.9, 8.31], [2.65, 13.2, 9.02], [2.66, 20.13, 9.31], [5.3, 15.1, 9.95], [2.64, 17.16, 10.39], [0.0, 12.3, 11.17], [0.0, 19.27, 11.16], [2.65, 14.39, 11.87], [2.65, 19.96, 12.55], [5.3, 15.06, 13.24], [2.65, 11.56, 13.24], [2.65, 17.13, 13.93], [0.0, 19.22, 14.61], [2.65, 14.32, 15.3], [5.3, 10.82, 15.3], [0.0, 16.39, 15.99], [2.65, 11.49, 16.68], [2.65, 17.06, 17.37], [0.0, 13.57, 17.37], [5.3, 19.14, 18.06], [0.0, 10.75, 18.74], [5.3, 16.32, 19.43], [2.65, 12.83, 19.43], [2.65, 18.4, 20.12], [5.3, 13.5, 20.8], [5.3, 19.07, 21.49], [2.65, 15.57, 21.49], [5.3, 10.67, 22.18], [2.65, 12.76, 22.87], [2.65, 18.33, 23.55], [5.3, 14.83, 23.55], [0.0, 20.41, 24.24], [2.65, 15.5, 24.93], [0.07, 10.86, 25.55], [0.05, 17.51, 25.43], [2.7, 12.76, 26.47], [0.23, 14.78, 26.97], [4.86, 20.22, 27.43], [2.74, 17.18, 27.41], [5.15, 12.08, 28.61], [0.12, 17.53, 28.72], [2.44, 12.5, 30.03], [1.9, 19.95, 29.2], [3.95, 15.09, 29.63], [2.72, 17.58, 45.08], [1.34, 20.24, 44.36], [0.08, 17.7, 44.9], [4.01, 14.67, 44.43], [1.39, 15.59, 43.88], [5.14, 1.51, 44.06], [3.98, 19.68, 43.68], [2.52, 1.71, 43.35], [4.04, 16.64, 42.7], [1.37, 18.42, 42.58], [2.74, 14.41, 42.06], [0.05, 13.79, 42.06], [5.27, 0.28, 41.68], [2.61, 20.62, 41.66], [1.42, 16.44, 40.96], [4.02, 18.47, 40.8], [2.43, 12.41, 40.4], [3.95, 15.28, 39.89], [5.02, 12.6, 39.77], [1.3, 19.5, 39.68], [3.79, 20.8, 38.96], [0.06, 17.21, 38.88], [1.13, 14.52, 38.75], [2.67, 17.39, 38.29], [1.04, 0.89, 37.8], [3.67, 13.29, 37.66], [2.38, 19.68, 37.09], [5.06, 19.05, 37.03], [5.05, 15.99, 36.63], [2.38, 15.37, 36.57], [3.68, 0.8, 36.01], [1.03, 13.18, 35.83], [2.66, 17.66, 35.38], [1.16, 20.53, 34.88], [0.05, 17.85, 34.81], [3.78, 14.24, 34.69], [1.26, 15.55, 34.0], [5.02, 1.47, 33.88], [3.95, 19.81, 33.85], [2.41, 1.74, 33.29], [4.01, 16.7, 32.86], [1.36, 18.48, 32.69], [2.74, 14.49, 32.14], [0.08, 13.84, 32.22], [5.16, 0.26, 31.61], [2.52, 20.63, 31.79], [1.23, 16.45, 31.2], [4.2, 18.66, 31.16], [2.72, 7.09, 45.08], [1.34, 9.76, 44.36], [0.08, 7.22, 44.9], [4.01, 4.19, 44.43], [1.39, 5.11, 43.88], [5.14, 11.99, 44.06], [3.98, 9.19, 43.68], [2.52, 12.19, 43.35], [4.04, 6.15, 42.7], [1.37, 7.94, 42.58], [2.74, 3.92, 42.06], [0.05, 3.31, 42.06], [5.27, 10.77, 41.68], [2.61, 10.13, 41.66], [1.42, 5.95, 40.96], [4.02, 7.99, 40.8], [2.43, 1.92, 40.4], [3.95, 4.8, 39.89], [5.02, 2.11, 39.77], [1.3, 9.01, 39.68], [3.79, 10.31, 38.96], [0.06, 6.72, 38.88], [1.13, 4.04, 38.75], [2.67, 6.9, 38.29], [1.04, 11.38, 37.8], [3.67, 2.81, 37.66], [2.38, 9.2, 37.09], [5.06, 8.57, 37.03], [5.05, 5.51, 36.63], [2.38, 4.88, 36.57], [3.66, 11.28, 36.0], [1.05, 2.7, 35.83], [2.64, 7.18, 35.38], [1.13, 10.03, 34.88], [0.02, 7.37, 34.81], [3.8, 3.79, 34.7], [1.29, 5.08, 33.98], [4.99, 11.94, 33.88], [3.89, 9.32, 33.79], [2.38, 12.19, 33.26], [4.02, 6.2, 32.87], [1.31, 8.04, 32.68], [2.79, 4.01, 32.13], [0.13, 3.32, 32.15], [5.05, 10.75, 31.62], [2.44, 10.17, 31.66], [1.49, 6.06, 31.16], [3.93, 8.07, 31.14]], "relaxed_positions_A": [[2.65, 4.58, 6.76], [2.65, 10.68, 7.09], [5.3, 7.63, 6.86], [2.65, 1.79, 7.83], [2.65, 7.42, 8.31], [5.3, 2.71, 9.02], [0.01, 9.64, 9.31], [2.65, 4.61, 9.95], [5.29, 6.67, 10.39], [2.65, 1.81, 11.17], [2.65, 8.78, 11.16], [0.0, 3.9, 11.87], [5.3, 9.48, 12.55], [2.65, 4.57, 13.24], [0.0, 1.07, 13.24], [5.3, 6.65, 13.93], [2.65, 8.74, 14.61], [5.3, 3.83, 15.3], [2.65, 0.33, 15.3], [2.65, 5.91, 15.99], [5.3, 1.0, 16.68], [5.3, 6.58, 17.37], [2.65, 3.08, 17.37], [2.65, 8.66, 18.06], [2.65, 0.26, 18.74], [2.65, 5.84, 19.43], [5.3, 2.34, 19.43], [0.0, 7.92, 20.12], [2.65, 3.01, 20.8], [2.65, 8.59, 21.49], [0.0, 5.09, 21.49], [2.65, 0.18, 22.18], [0.0, 2.27, 22.87], [5.3, 7.85, 23.55], [2.65, 4.35, 23.55], [2.65, 9.93, 24.24], [5.3, 5.02, 24.93], [2.5, 0.16, 25.66], [2.66, 6.94, 25.47], [5.01, 2.26, 26.12], [2.01, 4.11, 27.48], [3.1, 9.84, 27.63], [5.31, 6.83, 27.33], [5.3, 1.84, 29.09], [2.69, 6.98, 28.68], [2.63, 2.01, 30.18], [0.86, 9.17, 29.42], [4.39, 4.77, 29.69], [0.0, 15.07, 6.76], [5.3, 0.2, 7.09], [2.65, 18.11, 6.86], [5.3, 12.27, 7.83], [5.3, 17.9, 8.31], [2.65, 13.2, 9.02], [2.66, 20.13, 9.31], [5.3, 15.1, 9.95], [2.64, 17.16, 10.39], [0.0, 12.3, 11.17], [0.0, 19.27, 11.16], [2.65, 14.39, 11.87], [2.65, 19.96, 12.55], [5.3, 15.06, 13.24], [2.65, 11.56, 13.24], [2.65, 17.13, 13.93], [0.0, 19.22, 14.61], [2.65, 14.32, 15.3], [5.3, 10.82, 15.3], [0.0, 16.39, 15.99], [2.65, 11.49, 16.68], [2.65, 17.06, 17.37], [0.0, 13.57, 17.37], [5.3, 19.14, 18.06], [0.0, 10.75, 18.74], [5.3, 16.32, 19.43], [2.65, 12.83, 19.43], [2.65, 18.4, 20.12], [5.3, 13.5, 20.8], [5.3, 19.07, 21.49], [2.65, 15.57, 21.49], [5.3, 10.67, 22.18], [2.65, 12.76, 22.87], [2.65, 18.33, 23.55], [5.3, 14.83, 23.55], [0.0, 20.41, 24.24], [2.65, 15.5, 24.93], [0.07, 10.78, 25.61], [0.04, 17.54, 25.5], [2.7, 12.74, 26.49], [0.23, 14.77, 26.99], [4.86, 20.23, 27.54], [2.71, 17.16, 27.47], [5.15, 12.02, 28.55], [0.08, 17.52, 28.77], [2.41, 12.47, 30.04], [1.92, 19.9, 29.31], [4.03, 15.02, 29.68], [2.72, 17.58, 45.14], [1.35, 20.25, 44.42], [0.09, 17.71, 44.96], [4.02, 14.68, 44.49], [1.4, 15.6, 43.93], [5.14, 1.52, 44.12], [3.99, 19.68, 43.73], [2.53, 1.72, 43.41], [4.04, 16.64, 42.76], [1.37, 18.43, 42.64], [2.75, 14.42, 42.11], [0.06, 13.8, 42.12], [5.28, 0.29, 41.74], [2.62, 20.62, 41.72], [1.43, 16.45, 41.02], [4.02, 18.48, 40.86], [2.44, 12.42, 40.46], [3.96, 15.29, 39.95], [5.03, 12.6, 39.82], [1.3, 19.5, 39.74], [3.79, 20.8, 39.02], [0.07, 17.22, 38.94], [1.14, 14.53, 38.81], [2.68, 17.39, 38.35], [1.04, 0.9, 37.86], [3.68, 13.3, 37.72], [2.39, 19.69, 37.15], [5.07, 19.06, 37.09], [5.06, 16.0, 36.69], [2.39, 15.38, 36.63], [3.7, 0.82, 36.07], [1.04, 13.19, 35.89], [2.68, 17.65, 35.42], [1.2, 20.56, 34.92], [0.07, 17.85, 34.87], [3.79, 14.25, 34.77], [1.28, 15.55, 34.06], [5.02, 1.47, 33.94], [3.97, 19.82, 33.93], [2.42, 1.76, 33.36], [4.02, 16.71, 32.91], [1.38, 18.47, 32.74], [2.75, 14.5, 32.17], [0.09, 13.86, 32.32], [5.15, 0.29, 31.66], [2.52, 20.62, 31.9], [1.22, 16.47, 31.25], [4.24, 18.66, 31.22], [2.72, 7.1, 45.14], [1.35, 9.76, 44.42], [0.09, 7.22, 44.96], [4.02, 4.19, 44.49], [1.4, 5.11, 43.93], [5.14, 12.0, 44.12], [3.99, 9.2, 43.73], [2.53, 12.2, 43.41], [4.04, 6.16, 42.76], [1.37, 7.95, 42.64], [2.75, 3.93, 42.11], [0.06, 3.31, 42.12], [5.28, 10.77, 41.74], [2.62, 10.14, 41.72], [1.43, 5.96, 41.02], [4.02, 7.99, 40.86], [2.44, 1.93, 40.46], [3.96, 4.8, 39.95], [5.03, 2.12, 39.82], [1.3, 9.02, 39.74], [3.79, 10.32, 39.02], [0.07, 6.73, 38.94], [1.14, 4.05, 38.81], [2.68, 6.91, 38.35], [1.04, 11.38, 37.86], [3.68, 2.82, 37.72], [2.39, 9.2, 37.15], [5.07, 8.58, 37.09], [5.06, 5.52, 36.69], [2.39, 4.89, 36.63], [3.67, 11.3, 36.08], [1.05, 2.72, 35.89], [2.64, 7.18, 35.42], [1.16, 10.07, 34.94], [0.03, 7.37, 34.86], [3.82, 3.78, 34.78], [1.3, 5.08, 34.04], [4.97, 11.95, 33.95], [3.9, 9.32, 33.87], [2.39, 12.22, 33.34], [4.01, 6.22, 32.9], [1.32, 8.03, 32.73], [2.79, 4.01, 32.18], [0.13, 3.33, 32.26], [5.01, 10.78, 31.69], [2.4, 10.18, 31.79], [1.52, 6.08, 31.2], [3.89, 8.1, 31.18]], "largest_force_eV_per_A": 0.053}, "notes_on_the_results": {"warnings": ["The Fermi level has reached r²SCAN's own conduction band, whose carriers hold it back, so the barriers are less sure. The edges are read just behind the relaxed atoms.", "A negative barrier's size isn't reliable, since the edges were corrected after the charge had settled, and the k-mesh misses the band's extremum. It means that there is little or no barrier, and that the other is about the gap.", "The joined cell has rearranged, moving an atom of Sb in Na₃Sb by 2.8 Å, and another search could end elsewhere."]}, "run_times": ["structure search with the learned potential PET-MAD and D3 (192 atoms): 894 s on 16 vCPUs (AMD EPYC).", "r²SCAN+rVV10 potentials and edges of a bulk crystal in our DFT code (8 atoms): 9 s on 16 vCPUs (AMD EPYC).", "HSE06 band edges of a bulk crystal in our DFT code (8 atoms): 10 s on 16 vCPUs (AMD EPYC).", "r²SCAN+rVV10 relaxation of a slab in our DFT code, 7 runs (96 to 192 atoms): 158 to 2,451 s each on 16 vCPUs (AMD EPYC, Intel Xeon).", "r²SCAN+rVV10 single point of a slab in our DFT code, 3 runs (192 atoms): 371 to 467 s each on 60 vCPUs (Intel Xeon).", "r²SCAN+rVV10 single point of a slab in our DFT code, 4 runs (96 atoms): 176 to 383 s each on 16 vCPUs (Intel Xeon)."]}